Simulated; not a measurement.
{"formula": "Nb5Se8", "space_group": "P6_3/mmc", "property": "Bader charges", "method": {"name": "r²SCAN, with Bader's analysis of the density", "program": "our DFT code", "known_error": "In our tests on over 100 crystals, our DFT code's and VASP's mean charges of an element differed by 0.01 e in the median, and by about 0.3 e at most, in perchlorates, where our DFT code's match a calculation with all the electrons."}, "notes": ["Sites are numbered by element in the order of the structure's list, and are given only where an element's atoms differ by 0.05 e or more.", "A Bader charge is not an oxidation state: in a salt it's usually smaller, and in an alloy it also counts how the atoms share the space.", "Our own script averages the atoms' charges, and gives any maximum of the density on a bond between two like atoms of a non-metal or metalloid to those atoms.", "Electrons between the atoms, as in an electride, count as an atom's unless the density has a maximum there.", "The remaining notes are on the crystal's structure and ground state.", "r²SCAN can give a metal moments that are too large, or that the real one lacks, and can choose the wrong order."], "values": {"mean_charges_e": {"Nb": 1.4, "Se": -0.87}, "charges_of_unlike_sites_e": {"Nb1": 1.48, "Nb2": 1.37, "Nb3": 1.38, "Se1": -0.78, "Se2": -0.91}, "mean_basin_volumes_Å3": {"Nb": 14.6, "Se": 25.7}}, "structure": {"cell": {"a": 6.977, "c": 13.227}, "sites": [["Nb", "2a", 0, 0, 0], ["Nb", "2b", 0, 0, 0.25], ["Nb", "6h", 0.4931, 0.9862, 0.25], ["Se", "4f", "1/3", "2/3", 0.121], ["Se", "12k", 0.1682, 0.3364, 0.6251]], "relaxed_in": "r²SCAN", "starting_structure": "a guess, made by putting other elements into another crystal's structure, and relaxing or resizing it with learned potentials"}, "ground_state": {"method": "r²SCAN", "program": "our DFT code", "energy_above_hull_meV_per_atom": 0, "magnetic_order": "ferromagnetic"}, "run_times": {"this_property": ["Our DFT code, r²SCAN single point with Bader charges (26 atoms, 180 k-points, spin-polarised): 2.2 min on 16 vCPUs (AMD EPYC)."]}}